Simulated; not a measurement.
{"series": "Guests in Ta₂N, between the sites", "what_changes": "the guest", "about": "These values are gathered from the members' own records, and the series may have further members that aren't given here. A pair of members is compared in the methods that have both. The methods disagree on it if two put it in opposite orders, each by more than any stated margin, and it's otherwise too close to tell if one is within that margin. Signs are counted likewise. A percentage is null where the mean size is within the margin. Agreement between methods doesn't show that they're right.", "quantities": [{"quantity": "the solution energy from the guest's element, in eV", "methods_and_checks": ["Calculated in the DFT code at 0 K, at r²SCAN's structures, which began from a learned potential's search. The other methods are single points. These solution energies haven't been checked against measurements."], "members": [{"member": "Li", "r²SCAN": 4.17, "PBEsol": 4.08, "RPBE": 4.1, "optB86b-vdW": 3.99}, {"member": "Be", "r²SCAN": 2.26, "PBEsol": 2.26, "RPBE": 2.19, "optB86b-vdW": 2.18}, {"member": "Na", "r²SCAN": 8.72, "PBEsol": 8.73, "RPBE": 8.75, "optB86b-vdW": 8.44}, {"member": "Mg", "r²SCAN": 8.21, "PBEsol": 8.07, "RPBE": 7.98, "optB86b-vdW": 7.85}, {"member": "Al", "note": "In its lowest form the guest has taken a host atom's site, and pushed that atom out.", "r²SCAN": 6.21, "PBEsol": 6.27, "RPBE": 6.06, "optB86b-vdW": 6.03}, {"member": "Si", "note": "In its lowest form the guest has taken a host atom's site, and pushed that atom out.", "r²SCAN": 4.32, "PBEsol": 4.24, "RPBE": 4.2, "optB86b-vdW": 4.2}, {"member": "Ti", "note": "A structure with a host atom further away lies about 0.4 eV lower, and isn't counted. Its own record lists a doubt.", "r²SCAN": 6.94, "PBEsol": 6.97, "RPBE": 6.75, "optB86b-vdW": 6.75}, {"member": "V", "r²SCAN": 6.51, "PBEsol": 6.61, "RPBE": 6.3, "optB86b-vdW": 6.4}, {"member": "Cr", "note": "In its lowest form the guest has taken a host atom's site, and pushed that atom out.", "r²SCAN": 6.5, "PBEsol": 6.3, "RPBE": 6.15, "optB86b-vdW": 6.06}, {"member": "Mn", "note": "In its lowest form the guest has taken a host atom's site, and pushed that atom out.", "r²SCAN": 5.67, "PBEsol": 5.12, "RPBE": 5.17, "optB86b-vdW": 4.95}, {"member": "Fe", "r²SCAN": 4.86, "PBEsol": 4.18, "RPBE": 4.31, "optB86b-vdW": 4.06}, {"member": "Co", "r²SCAN": 3.75, "PBEsol": 3.47, "RPBE": 3.54, "optB86b-vdW": 3.33}, {"member": "Ni", "r²SCAN": 3.27, "PBEsol": 3.24, "RPBE": 3.27, "optB86b-vdW": 3.09}, {"member": "Cu", "r²SCAN": 4.38, "PBEsol": 4.36, "RPBE": 4.39, "optB86b-vdW": 4.21}, {"member": "Zn", "note": "In its lowest form the guest has taken a host atom's site, and pushed that atom out.", "r²SCAN": 5.52, "PBEsol": 5.48, "RPBE": 5.55, "optB86b-vdW": 5.33}, {"member": "Ga", "note": "In its lowest form the guest has taken a host atom's site, and pushed that atom out.", "r²SCAN": 5.45, "PBEsol": 5.45, "RPBE": 5.5, "optB86b-vdW": 5.36}, {"member": "Ge", "note": "In its lowest form the guest has taken a host atom's site, and pushed that atom out. A structure with a host atom further away lies about 0.3 eV lower, and isn't counted. Its own record lists a doubt.", "r²SCAN": 5.3, "PBEsol": 5.2, "RPBE": 5.27, "optB86b-vdW": 5.14}, {"member": "Mo", "r²SCAN": 7.23, "PBEsol": 7.22, "RPBE": 6.99, "optB86b-vdW": 7.0}, {"member": "Ru", "note": "A structure with a host atom further away lies about 1.3 eV lower, and isn't counted. Its own record lists a doubt.", "r²SCAN": 6.72, "PBEsol": 6.82, "RPBE": 6.51, "optB86b-vdW": 6.52}, {"member": "Rh", "note": "A structure with a host atom further away lies about 0.5 eV lower, and isn't counted. Its own record lists a doubt.", "r²SCAN": 5.53, "PBEsol": 5.67, "RPBE": 5.41, "optB86b-vdW": 5.39}, {"member": "Ag", "r²SCAN": 7.93, "PBEsol": 7.73, "RPBE": 7.72, "optB86b-vdW": 7.51}, {"member": "Cd", "r²SCAN": 8.93, "PBEsol": 8.81, "RPBE": 8.81, "optB86b-vdW": 8.63}, {"member": "In", "r²SCAN": 9.13, "PBEsol": 9.11, "RPBE": 9.1, "optB86b-vdW": 8.94}, {"member": "Sn", "r²SCAN": 9.05, "PBEsol": 9.02, "RPBE": 8.9, "optB86b-vdW": 8.84}, {"member": "Sb", "r²SCAN": 9.03, "PBEsol": 8.91, "RPBE": 8.8, "optB86b-vdW": 8.76}, {"member": "W", "r²SCAN": 7.93, "PBEsol": 7.92, "RPBE": 7.68, "optB86b-vdW": 7.66}, {"member": "Re", "r²SCAN": 6.83, "PBEsol": 6.99, "RPBE": 6.68, "optB86b-vdW": 6.72}, {"member": "Os", "r²SCAN": 6.18, "PBEsol": 6.41, "RPBE": 6.04, "optB86b-vdW": 6.12}, {"member": "Ir", "note": "A structure with a host atom further away lies about 1.1 eV lower, and isn't counted. Its own record lists a doubt.", "r²SCAN": 6.46, "PBEsol": 6.68, "RPBE": 6.28, "optB86b-vdW": 6.32}, {"member": "Pt", "r²SCAN": 5.53, "PBEsol": 5.71, "RPBE": 5.42, "optB86b-vdW": 5.48}, {"member": "Au", "r²SCAN": 7.32, "PBEsol": 7.26, "RPBE": 7.11, "optB86b-vdW": 7.08}], "agreement": {"margin": 0.05, "PBEsol against r²SCAN": {"on_each_member's_sign": {"agree": 31, "disagree": 0}, "on_each_pair's_order": {"agree": 444, "disagree": 8, "too_close_to_tell": 13}, "mean_difference": -0.05, "mean_absolute_difference_as_percent_of_the_mean_size": 2.0, "mean_absolute_difference_in_changes_between_members_as_percent_of_their_mean_size": 9.6}, "RPBE against r²SCAN": {"on_each_member's_sign": {"agree": 31, "disagree": 0}, "on_each_pair's_order": {"agree": 445, "disagree": 8, "too_close_to_tell": 12}, "mean_difference": -0.158, "mean_absolute_difference_as_percent_of_the_mean_size": 2.6, "mean_absolute_difference_in_changes_between_members_as_percent_of_their_mean_size": 7.2}, "optB86b-vdW against r²SCAN": {"on_each_member's_sign": {"agree": 31, "disagree": 0}, "on_each_pair's_order": {"agree": 443, "disagree": 8, "too_close_to_tell": 14}, "mean_difference": -0.242, "mean_absolute_difference_as_percent_of_the_mean_size": 3.8, "mean_absolute_difference_in_changes_between_members_as_percent_of_their_mean_size": 8.3}}}, {"quantity": "the migration barrier as an interstitial, along the easiest direction, in eV", "methods_and_checks": ["Calculated in the DFT code at 0 K, at r²SCAN's structures, which began from a learned potential's search. The other methods are single points. Interstitials' barriers in compounds haven't been checked against measurements."], "members": [{"member": "Li", "r²SCAN": 1.65, "PBEsol": 1.6, "RPBE": 1.56, "optB86b-vdW": 1.59}, {"member": "Be", "r²SCAN": 2.36, "PBEsol": 2.31, "RPBE": 2.24, "optB86b-vdW": 2.22}, {"member": "Na", "r²SCAN": 0.65, "PBEsol": 0.68, "RPBE": 0.66, "optB86b-vdW": 0.73}, {"member": "Mg", "r²SCAN": 1.16, "PBEsol": 1.09, "RPBE": 1.07, "optB86b-vdW": 1.08}, {"member": "Al", "note": "In its lowest form the guest has taken a host atom's site, and pushed that atom out.", "r²SCAN": 1.77, "PBEsol": 1.56, "RPBE": 1.57, "optB86b-vdW": 1.55}, {"member": "Si", "note": "In its lowest form the guest has taken a host atom's site, and pushed that atom out.", "r²SCAN": 2.22, "PBEsol": 2.08, "RPBE": 2.02, "optB86b-vdW": 2.01}, {"member": "Ti", "note": "A structure with a host atom further away lies about 0.4 eV lower, and isn't counted. Its own record lists a doubt.", "r²SCAN": 1.0, "PBEsol": 0.83, "RPBE": 0.99, "optB86b-vdW": 0.83}, {"member": "V", "r²SCAN": 0.83, "PBEsol": 0.59, "RPBE": 0.81, "optB86b-vdW": 0.61}, {"member": "Cr", "note": "In its lowest form the guest has taken a host atom's site, and pushed that atom out.", "r²SCAN": 0.94, "PBEsol": 0.77, "RPBE": 0.82, "optB86b-vdW": 0.8}, {"member": "Mn", "note": "In its lowest form the guest has taken a host atom's site, and pushed that atom out.", "r²SCAN": 1.04, "PBEsol": 1.03, "RPBE": 0.97, "optB86b-vdW": 1.0}, {"member": "Fe", "r²SCAN": 1.45, "PBEsol": 1.59, "RPBE": 1.5, "optB86b-vdW": 1.55}, {"member": "Co", "r²SCAN": 1.93, "PBEsol": 1.92, "RPBE": 1.86, "optB86b-vdW": 1.89}, {"member": "Ni", "r²SCAN": 2.1, "PBEsol": 2.01, "RPBE": 1.94, "optB86b-vdW": 1.98}, {"member": "Cu", "r²SCAN": 1.88, "PBEsol": 1.81, "RPBE": 1.73, "optB86b-vdW": 1.78}, {"member": "Zn", "note": "In its lowest form the guest has taken a host atom's site, and pushed that atom out.", "r²SCAN": 1.5, "PBEsol": 1.42, "RPBE": 1.36, "optB86b-vdW": 1.4}, {"member": "Ga", "note": "In its lowest form the guest has taken a host atom's site, and pushed that atom out.", "r²SCAN": 1.75, "PBEsol": 1.62, "RPBE": 1.57, "optB86b-vdW": 1.55}, {"member": "Ge", "note": "In its lowest form the guest has taken a host atom's site, and pushed that atom out. A structure with a host atom further away lies about 0.3 eV lower, and isn't counted. Its own record lists a doubt.", "r²SCAN": 1.84, "PBEsol": 1.75, "RPBE": 1.67, "optB86b-vdW": 1.66}, {"member": "Mo", "r²SCAN": 2.03, "PBEsol": 1.89, "RPBE": 1.82, "optB86b-vdW": 1.86}, {"member": "Ru", "note": "A structure with a host atom further away lies about 1.3 eV lower, and isn't counted. Its own record lists a doubt.", "r²SCAN": 0.7, "PBEsol": 0.63, "RPBE": 0.66, "optB86b-vdW": 0.65}, {"member": "Rh", "note": "A structure with a host atom further away lies about 0.5 eV lower, and isn't counted. Its own record lists a doubt.", "r²SCAN": 1.36, "PBEsol": 1.24, "RPBE": 1.25, "optB86b-vdW": 1.26}, {"member": "Ag", "r²SCAN": 1.31, "PBEsol": 1.26, "RPBE": 1.21, "optB86b-vdW": 1.27}, {"member": "Cd", "r²SCAN": 1.4, "PBEsol": 1.23, "RPBE": 1.26, "optB86b-vdW": 1.19}, {"member": "In", "r²SCAN": 1.64, "PBEsol": 1.41, "RPBE": 1.44, "optB86b-vdW": 1.37}, {"member": "Sn", "r²SCAN": 1.61, "PBEsol": 1.39, "RPBE": 1.38, "optB86b-vdW": 1.34}, {"member": "Sb", "r²SCAN": 1.39, "PBEsol": 1.22, "RPBE": 1.21, "optB86b-vdW": 1.18}, {"member": "W", "r²SCAN": 2.14, "PBEsol": 2.01, "RPBE": 1.95, "optB86b-vdW": 1.98}, {"member": "Re", "r²SCAN": 2.55, "PBEsol": 2.31, "RPBE": 2.31, "optB86b-vdW": 2.27}, {"member": "Os", "r²SCAN": 2.33, "PBEsol": 2.12, "RPBE": 2.13, "optB86b-vdW": 2.07}, {"member": "Ir", "note": "A structure with a host atom further away lies about 1.1 eV lower, and isn't counted. Its own record lists a doubt.", "r²SCAN": 1.2, "PBEsol": 1.03, "RPBE": 1.1, "optB86b-vdW": 1.06}, {"member": "Pt", "r²SCAN": 1.95, "PBEsol": 1.79, "RPBE": 1.78, "optB86b-vdW": 1.72}, {"member": "Au", "r²SCAN": 1.55, "PBEsol": 1.46, "RPBE": 1.43, "optB86b-vdW": 1.39}], "agreement": {"margin": 0.05, "PBEsol against r²SCAN": {"on_each_member's_sign": {"agree": 31, "disagree": 0}, "on_each_pair's_order": {"agree": 424, "disagree": 5, "too_close_to_tell": 36}, "mean_difference": -0.115, "mean_absolute_difference_as_percent_of_the_mean_size": 8.0, "mean_absolute_difference_in_changes_between_members_as_percent_of_their_mean_size": 16.5}, "RPBE against r²SCAN": {"on_each_member's_sign": {"agree": 31, "disagree": 0}, "on_each_pair's_order": {"agree": 432, "disagree": 3, "too_close_to_tell": 30}, "mean_difference": -0.128, "mean_absolute_difference_as_percent_of_the_mean_size": 8.3, "mean_absolute_difference_in_changes_between_members_as_percent_of_their_mean_size": 14.3}, "optB86b-vdW against r²SCAN": {"on_each_member's_sign": {"agree": 31, "disagree": 0}, "on_each_pair's_order": {"agree": 424, "disagree": 8, "too_close_to_tell": 33}, "mean_difference": -0.142, "mean_absolute_difference_as_percent_of_the_mean_size": 9.6, "mean_absolute_difference_in_changes_between_members_as_percent_of_their_mean_size": 18.3}}}]}